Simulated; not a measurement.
{"series": "Reactions of IrH(CO)4 in the gas: abstraction at Ir–H", "what_changes": "the other molecule", "about": "These values are gathered from the members' own records, and the series may have further members that aren't given here. A pair of members is compared in the methods that have both. The methods disagree on it if two put it in opposite orders, each by more than any stated margin, and it's otherwise too close to tell if one is within that margin. Signs are counted likewise. A percentage is null where the mean size is within the margin. Agreement between methods doesn't show that they're right.", "quantities": [{"quantity": "the reaction's enthalpy at 298 K, in kJ/mol", "methods_and_checks": ["Single points in def2-TZVPD in PySCF, on ωB97X-D3(BJ) structures (or in a few cases ωB97X-V's) that the learned potential OrbMol-v2 proposed, with harmonic thermal terms. Each is one reaction of free molecules in the gas, which was listed by rule, and the pair may react faster in another way. Against measurements on small molecules, ωB97M-V missed three of our five marks. Its reaction enthalpies are off by 7 kJ/mol on average (8%) in 27 cases with no transition metal, which passed, and by 20 (24%) in 14 with one, which missed. Its 16 rates of abstraction are off threefold on average, which passed. Its 12 other rates are off twentyfold, and their changes between like cases by 106%, which missed. The worst are its only two of transition metals: Ti(NMe2)4 with NH3 is ten million times too slow, for no known reason, and Fe(CO)4 with H2, which changes spin, 20,000 times too fast. Its 20 activation energies are off by 7 kJ/mol (42%), which missed. In that order CCSD(T), which lacks that Ti case, is off by 6%, 16%, elevenfold, eightfold and 21%. Four more cases have no calculated rate. Nearly all the rates are of silanes and germanes, and none is of Mo, W, Ru, Rh or Ir, nor of an exchange between centres, a silylation, an addition to an oxo or a transfer of O."], "members": [{"member": "IrH(CO)4 + CH3 → Ir(CO)4 + CH4", "note": "Its own record has doubts.", "ωB97M-V": -126.1, "PW6B95-D3(BJ)": -145.6, "PBE0-D3(BJ)": -135.1, "r²SCAN-D4": -126.9}, {"member": "IrH(CO)4 + Cl → Ir(CO)4 + HCl", "note": "Its own record has doubts.", "ωB97M-V": -118.5, "PW6B95-D3(BJ)": -135.2, "PBE0-D3(BJ)": -131.6, "r²SCAN-D4": -135.1}, {"member": "IrH(CO)4 + H → Ir(CO)4 + H2", "note": "Its own record has doubts.", "ωB97M-V": -118.5, "PW6B95-D3(BJ)": -137.4, "PBE0-D3(BJ)": -124.0, "r²SCAN-D4": -135.7}, {"member": "IrH(CO)4 + NH2 → Ir(CO)4 + NH3", "note": "Its own record has doubts.", "ωB97M-V": -134.4, "PW6B95-D3(BJ)": -150.7, "PBE0-D3(BJ)": -143.6, "r²SCAN-D4": -137.1}, {"member": "IrH(CO)4 + O → Ir(CO)4 + OH (O as a triplet)", "note": "Its own record has doubts.", "ωB97M-V": -117.1, "PW6B95-D3(BJ)": -132.4, "PBE0-D3(BJ)": -131.5, "r²SCAN-D4": -141.9}, {"member": "IrH(CO)4 + OH → Ir(CO)4 + H2O", "note": "Its own record has doubts.", "ωB97M-V": -177.0, "PW6B95-D3(BJ)": -192.8, "PBE0-D3(BJ)": -186.8, "r²SCAN-D4": -185.3}], "agreement": {"margin": 4.0, "all methods": {"on_each_member's_sign": {"agree": 6, "disagree": 0}, "on_each_pair's_order": {"agree": 6, "disagree": 5, "too_close_to_tell": 4}}, "PW6B95-D3(BJ) against ωB97M-V": {"on_each_member's_sign": {"agree": 6, "disagree": 0}, "on_each_pair's_order": {"agree": 12, "disagree": 0, "too_close_to_tell": 3}, "mean_difference": -17.1, "mean_absolute_difference_as_percent_of_the_mean_size": 12.9, "mean_absolute_difference_in_changes_between_members_as_percent_of_their_mean_size": 8.7}, "PBE0-D3(BJ) against ωB97M-V": {"on_each_member's_sign": {"agree": 6, "disagree": 0}, "on_each_pair's_order": {"agree": 10, "disagree": 0, "too_close_to_tell": 5}, "mean_difference": -10.2, "mean_absolute_difference_as_percent_of_the_mean_size": 7.7, "mean_absolute_difference_in_changes_between_members_as_percent_of_their_mean_size": 16.2}, "r²SCAN-D4 against ωB97M-V": {"on_each_member's_sign": {"agree": 6, "disagree": 0}, "on_each_pair's_order": {"agree": 6, "disagree": 4, "too_close_to_tell": 5}, "mean_difference": -11.7, "mean_absolute_difference_as_percent_of_the_mean_size": 8.9, "mean_absolute_difference_in_changes_between_members_as_percent_of_their_mean_size": 48.4}}}, {"quantity": "the enthalpy of the fastest path's highest saddle over the free reactants at 298 K, in kJ/mol", "methods_and_checks": ["Single points in def2-TZVPD in PySCF, on ωB97X-D3(BJ) structures (or in a few cases ωB97X-V's) that the learned potential OrbMol-v2 proposed, with harmonic thermal terms. Each is one reaction of free molecules in the gas, which was listed by rule, and the pair may react faster in another way. Against measurements on small molecules, ωB97M-V missed three of our five marks. Its reaction enthalpies are off by 7 kJ/mol on average (8%) in 27 cases with no transition metal, which passed, and by 20 (24%) in 14 with one, which missed. Its 16 rates of abstraction are off threefold on average, which passed. Its 12 other rates are off twentyfold, and their changes between like cases by 106%, which missed. The worst are its only two of transition metals: Ti(NMe2)4 with NH3 is ten million times too slow, for no known reason, and Fe(CO)4 with H2, which changes spin, 20,000 times too fast. Its 20 activation energies are off by 7 kJ/mol (42%), which missed. In that order CCSD(T), which lacks that Ti case, is off by 6%, 16%, elevenfold, eightfold and 21%. Four more cases have no calculated rate. Nearly all the rates are of silanes and germanes, and none is of Mo, W, Ru, Rh or Ir, nor of an exchange between centres, a silylation, an addition to an oxo or a transfer of O."], "members": [{"member": "IrH(CO)4 + CH3 → Ir(CO)4 + CH4", "note": "Its own record has doubts.", "ωB97M-V": 6.2, "PW6B95-D3(BJ)": -0.4, "PBE0-D3(BJ)": -4.1, "r²SCAN-D4": -4.1}, {"member": "IrH(CO)4 + Cl → Ir(CO)4 + HCl", "note": "Its own record has doubts.", "ωB97M-V": -44.4, "PW6B95-D3(BJ)": -55.4, "PBE0-D3(BJ)": -57.5, "r²SCAN-D4": -67.6}, {"member": "IrH(CO)4 + H → Ir(CO)4 + H2", "note": "Its own record has doubts.", "ωB97M-V": 4.4, "PW6B95-D3(BJ)": -1.8, "PBE0-D3(BJ)": -4.3, "r²SCAN-D4": -14.1}, {"member": "IrH(CO)4 + NH2 → Ir(CO)4 + NH3", "note": "Its own record has doubts.", "ωB97M-V": 1.4, "PW6B95-D3(BJ)": -3.6, "PBE0-D3(BJ)": -8.0, "r²SCAN-D4": -10.7}, {"member": "IrH(CO)4 + O → Ir(CO)4 + OH (O as a triplet)", "note": "Its own record has doubts.", "ωB97M-V": -5.0, "PW6B95-D3(BJ)": -9.8, "PBE0-D3(BJ)": -11.4, "r²SCAN-D4": -19.7}, {"member": "IrH(CO)4 + OH → Ir(CO)4 + H2O", "note": "Its own record has doubts.", "ωB97M-V": -7.8, "PW6B95-D3(BJ)": -9.9, "PBE0-D3(BJ)": -10.4, "r²SCAN-D4": -15.2}], "agreement": {"margin": 4.0, "all methods": {"on_each_member's_sign": {"agree": 3, "disagree": 2, "too_close_to_tell": 1}, "on_each_pair's_order": {"agree": 8, "disagree": 0, "too_close_to_tell": 7}}, "PW6B95-D3(BJ) against ωB97M-V": {"on_each_member's_sign": {"agree": 3, "disagree": 0, "too_close_to_tell": 3}, "on_each_pair's_order": {"agree": 11, "disagree": 0, "too_close_to_tell": 4}, "mean_difference": -5.95, "mean_absolute_difference_as_percent_of_the_mean_size": 51.6, "mean_absolute_difference_in_changes_between_members_as_percent_of_their_mean_size": 17.3}, "PBE0-D3(BJ) against ωB97M-V": {"on_each_member's_sign": {"agree": 3, "disagree": 2, "too_close_to_tell": 1}, "on_each_pair's_order": {"agree": 9, "disagree": 0, "too_close_to_tell": 6}, "mean_difference": -8.42, "mean_absolute_difference_as_percent_of_the_mean_size": 73.0, "mean_absolute_difference_in_changes_between_members_as_percent_of_their_mean_size": 21.9}, "r²SCAN-D4 against ωB97M-V": {"on_each_member's_sign": {"agree": 3, "disagree": 2, "too_close_to_tell": 1}, "on_each_pair's_order": {"agree": 11, "disagree": 0, "too_close_to_tell": 4}, "mean_difference": -14.4, "mean_absolute_difference_as_percent_of_the_mean_size": 124.6, "mean_absolute_difference_in_changes_between_members_as_percent_of_their_mean_size": 35.9}}}]}